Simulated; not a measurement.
{"formula": "Ga2AlSb3", "space_group": "I-4m2", "property": "phonon spectrum", "method": {"name": "harmonic phonons by finite displacements in r²SCAN+rVV10", "program": "The DFT code for the forces and phonopy 4.13 for the dynamical matrices, with our own scripts for the force constants, their interpolation and the sums", "known_error": "In our tests of r²SCAN on insulators without moments, the highest optical frequency at Γ, without any longitudinal shift, was typically 1.3% from the measured one (91 crystals) and the entropy at 298 K 1.2% (62), with nine in ten within about 6 and 4%, but one soft polar mode was 30% too low. Those tests had phonopy's usual interpolation, and not this one, which hasn't been tested against measurement. It's least sure for the softest sound waves, which it can make too stiff or too soft, and so for the displacements, above all in layers, chains or molecules."}, "notes": ["The force constants are from frozen waves at 4 distinct wavevectors, on a superlattice that is at least 8 Å across. One further wave was calculated apart, and the interpolation doesn't use it.", "The LO–TO splitting is from Born charges and ε∞ found by perturbation theory with r²SCAN.", "The optical frequencies at Γ are without the shift of the longitudinal modes.", "On a superlattice under 10 Å across the displacements may be off by 5% or more, since it has few of the long waves on which they rest.", "The sums over the modes are given whether or not the crystal survives to each temperature, and leave out anharmonicity and thermal expansion.", "An instability between the calculated wavevectors could be missed, as could a weak one to a uniform strain.", "The Debye temperature is that of a Debye spectrum with the same mean frequency, and can lie far from the usual one, which rests on the sound waves.", "Wavevectors q are in the reciprocal axes of the conventional cell.", "The values leave out spin–orbit coupling.", "The remaining notes are on the crystal's structure and ground state.", "Without spin–orbit coupling, a narrow gap in r²SCAN+rVV10 of a compound of Sb, Te, Hg or Tl can be too wide as well as too narrow.", "With spin–orbit coupling a gap in r²SCAN+rVV10 is usually too narrow, so it needn't be nearer the real one than the gap without."], "structure": {"cell": {"a": 4.329, "c": 18.37}, "sites": [["Ga", "4e", 0, 0, 0.3328], ["Al", "2a", 0, 0, 0], ["Sb", "2c", 0, 0.5, 0.25], ["Sb", "4f", 0, 0.5, 0.584]], "relaxed_in": "r²SCAN+rVV10", "starting_structure": "a guess, made by putting other elements into another crystal's structure, and relaxing or resizing it with learned potentials"}, "values": {"has_imaginary_modes": false, "highest_frequency_cm-1": 341, "optical_frequencies_at_gamma_cm-1": [57, 57, 62, 62, 129, 138, 207, 207, 218, 218, 221, 224, 311, 311, 336], "highest_longitudinal_frequency_at_gamma_cm-1": 341, "frequencies_at_zone_boundary_cm-1": {"q = (0, 0, 1)": [41, 41, 46, 46, 61, 61, 71, 76, 160, 208, 208, 216, 216, 217, 232, 309, 309, 341], "q = (1/2, 0, 1/2)": [46, 46, 53, 59, 71, 78, 131, 136, 155, 198, 202, 210, 215, 217, 219, 311, 313, 319], "q = (1/2, 1/2, 0)": [59, 60, 72, 77, 83, 85, 145, 147, 160, 193, 196, 207, 209, 210, 211, 299, 311, 317]}, "dispersion_cm-1": {"(ζ, 0, 0)": {"ζ = 0": [0, 0, 0, 57, 57, 63, 63, 129, 138, 207, 207, 218, 221, 223, 224, 311, 316, 336], "ζ = 1/4*": [37, 48, 55, 60, 72, 75, 81, 137, 141, 204, 209, 211, 217, 218, 222, 311, 314, 326], "ζ = 1/2*": [48, 50, 55, 57, 60, 84, 125, 148, 149, 197, 203, 210, 215, 217, 219, 311, 314, 318], "ζ = 3/4*": [38, 39, 43, 48, 63, 87, 111, 114, 149, 200, 209, 214, 217, 218, 223, 310, 313, 328], "ζ = 1": [41, 41, 46, 46, 61, 61, 71, 76, 160, 208, 208, 216, 216, 217, 232, 309, 309, 341]}, "(ζ, ζ, 0)": {"ζ = 0": [0, 0, 0, 57, 57, 63, 63, 129, 138, 207, 207, 218, 221, 223, 224, 311, 316, 336], "ζ = 1/8": [35, 35, 55, 65, 68, 73, 76, 126, 132, 205, 208, 210, 215, 218, 223, 309, 317, 322], "ζ = 1/4*": [45, 51, 55, 59, 92, 98, 108, 137, 139, 200, 201, 213, 214, 217, 218, 310, 315, 317], "ζ = 3/8*": [55, 56, 57, 63, 97, 102, 142, 143, 147, 193, 196, 210, 211, 212, 214, 304, 312, 316], "ζ = 1/2": [59, 60, 72, 77, 83, 85, 145, 147, 160, 193, 196, 207, 209, 210, 211, 299, 311, 317]}, "(0, 0, ζ)": {"ζ = 0": [0, 0, 0, 57, 57, 63, 63, 129, 138, 207, 207, 218, 218, 221, 230, 311, 311, 341], "ζ = 1/4*": [12, 12, 19, 57, 57, 62, 62, 120, 145, 207, 207, 217, 217, 220, 231, 310, 310, 341], "ζ = 1/2*": [24, 24, 37, 55, 55, 62, 62, 106, 153, 208, 208, 217, 217, 219, 231, 310, 310, 341], "ζ = 3/4*": [35, 35, 51, 51, 55, 61, 61, 90, 158, 208, 208, 216, 216, 218, 232, 309, 309, 341], "ζ = 1": [41, 41, 46, 46, 61, 61, 71, 76, 160, 208, 208, 216, 216, 217, 232, 309, 309, 341]}}, "density_of_states": {"bin_width_cm-1": 20, "percent_of_modes": [0, 2, 14, 12, 7, 2, 5, 8, 0, 5, 26, 2, 0, 0, 0, 14, 2, 0]}, "mean_frequency_cm-1": 165, "mean_frequency_by_element_cm-1": {"Ga": 164, "Al": 284, "Sb": 127}, "debye_temperature_of_the_mean_frequency_K": 317, "widest_gap_cm-1": 67, "branch_groups": [{"branches": 9, "range_cm-1": [0, 160], "kinetic_energy_percent": {"Sb": 74, "Ga": 22}}, {"branches": 6, "range_cm-1": [190, 232], "kinetic_energy_percent": {"Ga": 67, "Sb": 33}}, {"branches": 3, "range_cm-1": [299, 341], "kinetic_energy_percent": {"Al": 87, "Sb": 13}}], "zero_point_energy_meV_per_atom": 30.8, "vibrational_free_energy_meV_per_atom": {"50 K": 30, "100 K": 25, "200 K": 3, "298 K": -29, "600 K": -172, "1000 K": -419}, "vibrational_entropy_J_per_K_mol_atoms": {"50 K": 5.5, "100 K": 13.9, "200 K": 27.1, "298 K": 36.1, "600 K": 52.9, "1000 K": 65.6}, "isochoric_heat_capacity_J_per_K_mol_atoms": {"50 K": 8.6, "100 K": 15.9, "200 K": 21.7, "298 K": 23.3, "600 K": 24.5, "1000 K": 24.8}, "isochoric_specific_heat_at_298_K_J_per_g_K": 0.263, "mean_on_site_force_constant_N_per_m": {"Ga": 130, "Al": 138, "Sb": 152}, "rms_displacement_along_one_axis_at_298_K_Å": {"Ga": 0.11, "Al": 0.109, "Sb": 0.102}, "rms_displacement_along_one_axis_at_0_K_Å": {"Ga": 0.045, "Al": 0.054, "Sb": 0.039}, "rms_displacement_by_axis_at_298_K_Å": {"Ga": {"c": 0.111, "perpendicular to c": 0.11}, "Al": {"c": 0.108, "perpendicular to c": 0.11}, "Sb": {"c": 0.104, "perpendicular to c": 0.102}}}, "ground_state": {"method": "r²SCAN+rVV10", "program": "dft", "energy_above_hull_meV_per_atom": 3, "magnetic_order": "none"}, "notes_on_the_results": {"notes": ["For the interpolation, each force constant, apart from the dipoles' part, which is summed by Ewald's method, is shared among its pair's periodic images, with weights that fall as the seventh power of their distance, and the shares are then adjusted to meet Born and Huang's conditions of rotational invariance and zero stress. That leaves the modes at the superlattice's own wavevectors as they were calculated.", "Calculated apart, the lowest mode is 35 cm⁻¹ at q = (1/8, 1/8, 0), where the interpolation gives 26.", "The zone's boundary is listed only where a wave doubles the cell. The softest mode there has 62% of its kinetic energy on Sb and 38% on Ga, and moves the atoms mostly perpendicular to c.", "The dispersion's lines are in the reciprocal axes of the conventional cell, and run from Γ up to the wave that doubles the primitive cell. A point with * is interpolated, which is least sure for the lowest branches, and can make a real mode imaginary, or an imaginary one real. At ζ = 0 the longitudinal modes have their shift for that direction. On a superlattice under 10 Å across, a low mode with * can be off by half or more, as one was in our test of HfVGe."]}, "run_times": {"this_property": ["r²SCAN+rVV10 single point, 2 runs (6 atoms): 19 s (512 k-points) and 22 s (384 k-points) on 4 vCPUs (AMD EPYC).", "r²SCAN+rVV10 single point, 34 runs: from 13 s (6 atoms, 512 k-points) to 1.9 min (48 atoms, 48 k-points) on 16 vCPUs (AMD EPYC), summing to 21 min.", "r²SCAN DFPT permittivity and Born charges with their ground state (6 atoms, 147 k-points, 1,176-point k-mesh for the density and further k-points of its own for the field's response): 60 s on 16 vCPUs (AMD EPYC).", "phonopy, phonon spectrum and thermal properties from given force constants (6 atoms): 2 s on 4 vCPUs (Intel Xeon).", "phonopy, phonon spectrum and thermal properties from given force constants (6 atoms): 2 s on 1 vCPU (Intel Xeon).", "phonopy, phonon density of states from given force constants (6 atoms): 1 s on 1 vCPU (Intel Xeon).", "phonopy, phonon dispersion from given force constants (6 atoms): 1 s on 1 vCPU (Intel Xeon).", "Together these used 5.9 vCPU-hours."]}}